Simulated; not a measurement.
{"film": "amorphous In₂O₃", "defect": "an oxygen vacancy", "series": "Oxygen vacancies in amorphous In₂O₃, from site to site", "method": "Plane-wave PAW DFT in our DFT code, at the one k-point (¼, ¼, ¼) and at the film's own fixed lattice. r²SCAN found the structures, with the middle of a smooth cutoff at 330 eV in the searches and then at 540 eV. HSE06, DD-PBE0 and HISS are single points at those structures, at 510 eV. DD-PBE0 has 1/ε∞ = 0.243 of exact exchange, by the film's calculated ε∞, and HISS is a double range-separated hybrid. An even number of electrons was relaxed without spin, and then tested for a lower magnetic state in r²SCAN, but in the hybrids only at saddles with a narrow gap. \"HSE06, relaxed\" is no single point, but has each structure converged again in HSE06. At each charge DFT relaxed starting structures about the site, and for a full shell that stayed there a learned potential proposed more. The lowest form at the site was taken, which needn't be the lowest in the cell. Where hops were searched, it then settled, step by step, into any lower minimum that it reaches with its electrons kept, either over less than 0.2 eV or, if that minimum is no hop away, by a way no higher than its lowest hop. Values are for the settled form unless they say otherwise. A vacancy lies at that O site of the perfect film which is left over when all O are matched to those by the least movement, so it can move while trapped electrons stay on some of the same metals. An ionised one often settles at another site, and its main level then includes that move. Annealing, which wasn't done, would let an ionised one find lower sites and the glass close up further about it, and so raise its levels. A hop moves an O or H by over 1.5 Å to another site, or changes what an H is bonded to. It keeps any trapped electrons at every minimum and saddle on its way, and in r²SCAN has a barrier back of at least 0.15 eV. Its barrier is r²SCAN's highest saddle over the start, with no zero-point energy or correction for images. Where it has several, those within 0.1 eV of that one were tested too, and some lower ones, as where its prefactor is large. Its rate adds the waiting time over any of them that lengthens the wait by a quarter or more in some method. An untested one may still be the slowest. A rate is along that one way, and counts no time in any minimum but the start. A hop's end may fall further. A single hop may be undone, so these aren't the activation energies of diffusion. Climbing-image nudged elastic bands (NEBs) ran towards the likeliest neighbouring minima. A saddle was sought at each hump, and any that converged was relaxed down both sides, until saddles, or NEBs with no hump, joined the two ends, or a few rounds had run. The lowest hops found are given, with each sort of end in turn. Rates are from harmonic transition-state theory with quantum modes and no thermal expansion, times Skodje and Truhlar's tunnelling factor for a parabolic barrier. A prefactor is one saddle's rate divided by exp(−barrier/kT), so it includes the zero-point energy, which the barrier leaves out. Every method's rate has r²SCAN's prefactor, in which any other mode within 15 cm⁻¹ of zero counts as 15. The modes are the whole cell's, at the lower cutoff. Structures and charges are r²SCAN's. In, Ga and Zn count as bonded to O within 2.65, 2.35 and 2.5 Å, and to H within 2.45, 2.2 and 2.25. A bond to O is broken or made if it passes that by 0.15 Å on both sides. Coordinates are in Å from the O, the vacant site, the H or the middle of two H.", "film's_making": "The film is modelled by 7 cubic, periodic and stoichiometric cells of 180 atoms, with no surface and no hydrogen of their own. A learned potential cooled each from a melt, at 30 K/ps from 1,900 to 700 K, at no pressure. Most compositions were cooled more slowly, but those like this one then tend to crystallise. 5 more of this film's cells were dropped for beginning to crystallise. r²SCAN relaxed the cells to zero pressure, though a cube keeps a shear stress of about 1 GPa, and aged them: it put a vacancy (neutral, and +2) or a proton at each O, or a hydride beside each metal atom, relaxed, undid that and relaxed again, and kept any form that was over 0.04 eV lower with no O–O or metal–metal bond. A wider search can still find lower ones. A sputtered or ALD film isn't made so, and its structure may differ.", "known_errors": "At 34 sites r²SCAN's search was repeated with twice the effort and another seed. Of their 50 lowest barriers, 37 stayed within 0.05 eV. The rest moved by a median of 24%, and three several-fold, mostly as the defect began in another form. At the full cutoff and with opposite finite differences, 12 hops' r²SCAN prefactors moved by 0.08 of a decade (root mean square; 20%), but the harmonic approximation itself wasn't tested. Converged again in cells eight times as large, in r²SCAN at the lower cutoff, 61 barriers moved by 0.10 eV (root mean square; 12% of their mean), and most where the defect rearranges the film widely. Nine more had saddles whose filled level lay over r²SCAN's conduction edge or within 0.3 eV of it, and at least four of those ionised. Even with their electrons kept at the defect, the nine fell by 25% on average (17% in HSE06 at those structures), and two by over 75%. At the same structures, 31 r²SCAN barriers differed in VASP by 0.05 eV (root mean square; 6%). Against the RPA at the same structures, 36 barriers of defects with H were on average 12% lower in r²SCAN, and 7 to 8% in HSE06 and DD-PBE0, while HISS's scattered by 12%. For 24 of bare vacancies, the root mean square difference was 5% in HSE06 and DD-PBE0, 10% in r²SCAN and 14% in HISS. ", "lab_check": "We found no measured barrier or rate that is known to be this defect's, so these values are unchecked. Models of films' anneals and transistors' drift that were built on like calculations have missed their tests against measurements.", "cell": {"atoms": "In72 O108", "side_Å": 13.43, "film's_density_g/cm³": 6.77}, "site": "cell 5, site 128 (In4), an O that was chosen at random, apart from its cell's others", "charges": [{"charge": "+2", "start": {"vacant_O_site_in_the_perfect_film,_which_isn't_the_chosen_one": {"its_metals_(and_how_many_O_each_has)": "In at 2.06 Å (5 O), In at 2.12 Å (6 O), In at 2.35 Å (6 O)", "Bader_charge_e": -1.27, "electron's_potential_energy_over_the_mean_at_O_eV": 0.81}}, "search": "24 relaxations at neighbouring places, 45 NEBs and 58 saddles, after pooling with another search in this cell", "hops": [{"hop": "the vacancy moves", "saddles_on_the_way": 2, "at_the_highest": "a rearrangement on the way", "film's_change": {"furthest_move": "O by 2.02 Å", "move_over_0.5_Å": "10 O and 2 In", "bonds_broken": "10 In–O", "bonds_made": "11 In–O"}, "saddle": {"its_unstable_mode_moves_most": "O", "moving_O's_metals": "In at 2.07 Å (5 O), In at 2.11 Å (6 O), In at 2.39 Å (6 O), In at 2.54 Å (5 O)", "atoms_within_3.5_Å_of_the_moving_O_xyz": "O 0.00 0.00 0.00; In -2.04 -0.24 -0.22; In 1.74 -0.99 -0.68; In -0.05 -0.79 2.26; In -0.15 2.46 -0.64; O -2.04 1.90 -0.08; O 1.96 -1.14 1.67; O -2.07 -0.95 1.80; O 0.80 1.39 2.47; O 1.51 0.15 -2.53; O 3.07 0.56 -0.15; O -2.02 -0.80 -2.35; O 1.31 -3.17 -0.39", "imaginary_wavenumber_cm⁻¹": 54}, "end": {"metals_about_the_emptied_site": "In4"}, "end_over_the_start_eV": {"r²SCAN": -0.09, "HSE06": -0.14, "DD-PBE0": -0.14, "HISS": -0.22, "HSE06, relaxed": -0.1}, "barrier_eV": {"r²SCAN": 0.47, "HSE06": 0.45, "DD-PBE0": 0.46, "HISS": 0.4, "HSE06, relaxed": 0.48}, "barrier's_range_across_methods": {"eV": 0.08, "percent_of_their_mean": 18}, "zero-point_change_eV": 0.01, "rates": {"100 °C": {"prefactor_THz": 0.36, "log10_of_the_rate_per_second": {"r²SCAN": 5.2, "HSE06": 5.5, "DD-PBE0": 5.4, "HISS": 6.1, "HSE06, relaxed": 5.0}, "range_in_decades": 1.1}, "250 °C": {"prefactor_THz": 0.38, "log10_of_the_rate_per_second": {"r²SCAN": 7.1, "HSE06": 7.3, "DD-PBE0": 7.2, "HISS": 7.7, "HSE06, relaxed": 6.9}, "range_in_decades": 0.8}, "400 °C": {"prefactor_THz": 0.4, "log10_of_the_rate_per_second": {"r²SCAN": 8.1, "HSE06": 8.2, "DD-PBE0": 8.2, "HISS": 8.6, "HSE06, relaxed": 8.0}, "range_in_decades": 0.6}}}, {"hop": "the vacancy moves", "saddles_on_the_way": 3, "at_the_highest": "a rearrangement on the way", "film's_change": {"furthest_move": "O by 2.63 Å", "move_over_0.5_Å": "6 O and 2 In", "bonds_broken": "12 In–O", "bonds_made": "9 In–O"}, "saddle": {"its_unstable_mode_moves_most": "O", "moving_O's_metals": "In at 2.06 Å (6 O), In at 2.08 Å (6 O), In at 2.09 Å (4 O)", "atoms_within_3.5_Å_of_the_moving_O_xyz": "O 0.00 0.00 0.00; In -2.00 -0.36 0.35; In 1.83 -0.96 -0.23; In 0.31 2.01 0.46; O -1.70 2.09 0.69; O 1.81 0.10 -2.23; O -2.05 -0.62 -1.92; In -0.14 -0.20 -2.95; O 1.84 -0.97 2.16; O 2.95 0.69 0.36; In -0.12 -0.88 3.17; O -2.08 -0.82 2.45; O -2.01 -2.64 0.12; O 1.39 -3.08 0.18; O 0.34 1.13 3.17; O 1.56 2.97 -0.91", "imaginary_wavenumber_cm⁻¹": 39}, "end": {"metals_about_the_emptied_site": "In4"}, "end_over_the_start_eV": {"r²SCAN": 0.2, "HSE06": 0.21, "DD-PBE0": 0.21, "HISS": 0.19, "HSE06, relaxed": 0.25}, "barrier_eV": {"r²SCAN": 0.54, "HSE06": 0.53, "DD-PBE0": 0.52, "HISS": 0.49}, "barrier's_range_across_methods": {"eV": 0.05, "percent_of_their_mean": 9}, "zero-point_change_eV": 0.02, "other_saddles_that_slow_it": [{"over_r²SCAN's_highest_eV": {"r²SCAN": -0.01, "HSE06": 0.02, "DD-PBE0": 0.02, "HISS": 0.03}, "imaginary_wavenumber_cm⁻¹": 74, "zero-point_change_eV": 0.01, "prefactor_THz": {"100 °C": 0.28, "250 °C": 0.29, "400 °C": 0.29}}, {"over_r²SCAN's_highest_eV": {"r²SCAN": -0.09, "HSE06": -0.1, "DD-PBE0": -0.1, "HISS": -0.13}, "imaginary_wavenumber_cm⁻¹": 64, "zero-point_change_eV": 0.03, "prefactor_THz": {"100 °C": 0.18, "250 °C": 0.2, "400 °C": 0.21}}], "rates": {"100 °C": {"prefactor_THz": 0.42, "log10_of_the_rate_per_second": {"r²SCAN": 4.0, "HSE06": 4.0, "DD-PBE0": 4.0, "HISS": 4.3}, "range_in_decades": 0.3}, "250 °C": {"prefactor_THz": 0.46, "log10_of_the_rate_per_second": {"r²SCAN": 6.0, "HSE06": 6.1, "DD-PBE0": 6.1, "HISS": 6.3}, "range_in_decades": 0.3}, "400 °C": {"prefactor_THz": 0.47, "log10_of_the_rate_per_second": {"r²SCAN": 7.2, "HSE06": 7.2, "DD-PBE0": 7.2, "HISS": 7.4}, "range_in_decades": 0.2}}, "notes": ["At the saddle, a run in relaxed HSE06 failed.", "Its rates count the other saddles given too, while the barrier and the prefactor beside them are those of r²SCAN's highest alone. A height over it is from single points at both saddles, as the search left them, with spin tested only at a narrow gap."]}, {"hop": "the vacancy moves", "saddles_on_the_way": 3, "at_the_highest": "a rearrangement on the way", "film's_change": {"furthest_move": "O by 2.69 Å", "move_over_0.5_Å": "9 O and 2 In", "bonds_broken": "12 In–O", "bonds_made": "11 In–O"}, "saddle": {"its_unstable_mode_moves_most": "O", "moving_O's_metals": "In at 2.00 Å (5 O), In at 2.03 Å (6 O), In at 2.19 Å (6 O)", "atoms_within_3.5_Å_of_the_moving_O_xyz": "O 0.00 0.00 0.00; In -1.69 0.93 -0.52; In 0.56 -0.93 1.72; In 1.23 -0.60 -1.71; O 2.35 -0.78 0.21; O -0.68 -0.18 -2.56; In 2.07 1.62 0.46; O 0.36 2.68 0.99; O 1.87 1.45 -1.76; O -0.81 0.15 3.04; O 0.25 -2.63 -1.73; O 1.79 0.92 2.51; O -1.11 2.74 -1.37; O -2.55 -1.72 1.24; In -1.86 -1.86 -2.04; O 0.21 -3.07 1.28; O -3.12 1.07 1.00; O -3.19 -0.41 -1.32", "imaginary_wavenumber_cm⁻¹": 63}, "end": {"metals_about_the_emptied_site": "In3"}, "end_over_the_start_eV": {"r²SCAN": 0.28, "HSE06": 0.31, "DD-PBE0": 0.31, "HISS": 0.35, "HSE06, relaxed": 0.33}, "barrier_eV": {"r²SCAN": 0.73, "HSE06": 0.85, "DD-PBE0": 0.84, "HISS": 1.01, "HSE06, relaxed": 0.9}, "barrier's_range_across_methods": {"eV": 0.28, "percent_of_their_mean": 32}, "zero-point_change_eV": -0.04, "rates": {"100 °C": {"prefactor_THz": 9.1, "log10_of_the_rate_per_second": {"r²SCAN": 3.1, "HSE06": 1.5, "DD-PBE0": 1.6, "HISS": -0.7, "HSE06, relaxed": 0.8}, "range_in_decades": 3.8}, "250 °C": {"prefactor_THz": 7.6, "log10_of_the_rate_per_second": {"r²SCAN": 5.8, "HSE06": 4.7, "DD-PBE0": 4.8, "HISS": 3.2, "HSE06, relaxed": 4.2}, "range_in_decades": 2.7}, "400 °C": {"prefactor_THz": 7.1, "log10_of_the_rate_per_second": {"r²SCAN": 7.4, "HSE06": 6.5, "DD-PBE0": 6.5, "HISS": 5.3, "HSE06, relaxed": 6.1}, "range_in_decades": 2.1}}}, {"hop": "the vacancy moves", "saddles_on_the_way": 2, "film's_change": {"furthest_move": "O by 2.31 Å", "move_over_0.5_Å": "8 O and 1 In", "bonds_broken": "6 In–O", "bonds_made": "4 In–O"}, "saddle": {"its_unstable_mode_moves_most": "O", "moving_O's_metals": "In at 1.98 Å (4 O), In at 2.05 Å (5 O)", "atoms_within_3.5_Å_of_the_moving_O_xyz": "O 0.00 0.00 0.00; In -0.93 -1.40 1.05; In 1.98 0.51 -0.08; O 1.20 2.36 -0.74; O -0.47 -0.09 -2.98; O 2.12 -0.06 2.16; O -2.69 -1.44 -0.07; In -2.29 -0.49 -1.99; O -2.28 1.61 -1.66; O 2.57 -0.08 -2.03; In -0.47 2.32 -2.31; O -1.07 -0.74 3.09; O 0.00 -3.12 1.45; In -1.76 1.26 2.68; O 0.72 -2.98 -1.61; In 1.23 -1.40 -2.96", "imaginary_wavenumber_cm⁻¹": 64}, "end": {"metals_about_the_emptied_site": "In4"}, "end_over_the_start_eV": {"r²SCAN": 0.61, "HSE06": 0.78, "DD-PBE0": 0.77, "HISS": 1.0, "HSE06, relaxed": 0.78}, "barrier_eV": {"r²SCAN": 0.94, "HSE06": 1.07, "DD-PBE0": 1.06, "HISS": 1.27, "HSE06, relaxed": 1.06}, "barrier's_range_across_methods": {"eV": 0.33, "percent_of_their_mean": 31}, "zero-point_change_eV": -0.05, "rates": {"100 °C": {"prefactor_THz": 84.0, "log10_of_the_rate_per_second": {"r²SCAN": 1.3, "HSE06": -0.6, "DD-PBE0": -0.4, "HISS": -3.2, "HSE06, relaxed": -0.4}, "range_in_decades": 4.5}, "250 °C": {"prefactor_THz": 73.0, "log10_of_the_rate_per_second": {"r²SCAN": 4.8, "HSE06": 3.5, "DD-PBE0": 3.6, "HISS": 1.6, "HSE06, relaxed": 3.6}, "range_in_decades": 3.2}, "400 °C": {"prefactor_THz": 68.0, "log10_of_the_rate_per_second": {"r²SCAN": 6.8, "HSE06": 5.8, "DD-PBE0": 5.9, "HISS": 4.3, "HSE06, relaxed": 5.9}, "range_in_decades": 2.5}}}, {"hop": "the vacancy moves", "saddles_on_the_way": 1, "film's_change": {"furthest_move": "O by 2.42 Å", "move_over_0.5_Å": "2 O and 2 In", "bonds_broken": "6 In–O", "bonds_made": "7 In–O"}, "saddle": {"its_unstable_mode_moves_most": "O", "moving_O's_metals": "In at 2.05 Å (5 O), In at 2.18 Å (5 O), In at 2.57 Å (6 O)", "atoms_within_3.5_Å_of_the_moving_O_xyz": "O 0.00 0.00 0.00; In -1.74 -0.05 -1.08; In -0.61 1.19 1.73; In -0.58 -1.96 1.57; O -2.43 -0.70 1.06; O 0.87 2.42 1.03; O 0.66 -0.48 2.69; In 2.22 1.66 -0.48; O 1.53 -2.50 1.12; O 3.14 -0.10 -0.15; In 1.03 -0.03 -3.01; O -1.05 -0.40 -3.06; In 2.65 -0.82 1.72", "imaginary_wavenumber_cm⁻¹": 122}, "end": {"metals_about_the_emptied_site": "In3"}, "end_over_the_start_eV": {"r²SCAN": 0.08, "HSE06": 0.12, "DD-PBE0": 0.11, "HISS": 0.14, "HSE06, relaxed": 0.12}, "barrier_eV": {"r²SCAN": 1.1, "HSE06": 1.4, "DD-PBE0": 1.38, "HISS": 1.78, "HSE06, relaxed": 1.41}, "barrier's_range_across_methods": {"eV": 0.69, "percent_of_their_mean": 49}, "zero-point_change_eV": -0.09, "rates": {"100 °C": {"prefactor_THz": 260.0, "log10_of_the_rate_per_second": {"r²SCAN": -0.4, "HSE06": -4.5, "DD-PBE0": -4.2, "HISS": -9.7, "HSE06, relaxed": -4.6}, "range_in_decades": 9.3}, "250 °C": {"prefactor_THz": 180.0, "log10_of_the_rate_per_second": {"r²SCAN": 3.7, "HSE06": 0.8, "DD-PBE0": 1.0, "HISS": -2.9, "HSE06, relaxed": 0.7}, "range_in_decades": 6.6}, "400 °C": {"prefactor_THz": 160.0, "log10_of_the_rate_per_second": {"r²SCAN": 6.0, "HSE06": 3.7, "DD-PBE0": 3.9, "HISS": 0.8, "HSE06, relaxed": 3.7}, "range_in_decades": 5.1}}}], "notes": ["It also shifts to and from a neighbouring place, over less than 0.2 eV and with too low a barrier back to count as a hop."]}], "note_on_the_runs": "A run of rough relaxations has up to four, with the time of all and the steps of the longest.", "run_times": ["rough r²SCAN relaxations of a search, in our DFT code, 10 runs (179 atoms): 292 to 506 s each on 8 vCPUs (AMD EPYC).", "rough r²SCAN bands, with their saddles and descents, in our DFT code, 45 runs (179 atoms): 233 to 1,765 s each on 8 vCPUs (AMD EPYC, AMD EPYC 9755).", "a rough r²SCAN saddle and its descents, in our DFT code, 8 runs (179 atoms): 362 to 990 s each on 4 vCPUs (AMD EPYC, AMD EPYC 9755).", "r²SCAN saddle search and single point, in our DFT code, 5 runs (179 atoms): 363 to 701 s each on 8 vCPUs (AMD EPYC, AMD EPYC 9755).", "single points in HSE06, DD-PBE0, HISS, with the search for lower states, in our DFT code, 6 runs (179 atoms): 37 to 41 s each on one H100.", "HSE06 saddle search and single point, in our DFT code, 2 runs (179 atoms): 32 to 33 s each on one H100.", "r²SCAN relaxation and single point, in our DFT code, 5 runs (179 atoms): 297 to 403 s each on 8 vCPUs (AMD EPYC, AMD EPYC 9755).", "HSE06 relaxation and single point, in our DFT code, 3 runs (179 atoms): 21 to 24 s each on one H100.", "the whole cell's rough r²SCAN force constants, by finite differences, in our DFT code, 3 runs (179 atoms): 207 to 238 s each on one H200.", "the whole cell's rough r²SCAN force constants, by finite differences, in our DFT code, 6 runs (179 atoms): 207 to 271 s each on one H100.", "single points in HSE06, DD-PBE0, HISS, with the search for lower states, in our DFT code, 4 runs (179 atoms): 37 to 59 s each on one H200.", "HSE06 saddle search and single point, in our DFT code, 2 runs (179 atoms): 42 to 47 s each on one H200.", "HSE06 relaxation and single point, in our DFT code, 2 runs (179 atoms): 20 to 24 s each on one H200.", "single points in r²SCAN, HSE06, DD-PBE0, HISS, with the search for lower states, in our DFT code, 5 runs (179 atoms): 39 to 50 s each on one H100."]}